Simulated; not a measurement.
{"series": "Local modes of an atom on a site of Hf in Hf₀.₅Zr₀.₅O₂ in hafnia's polar orthorhombic form, with Hf and Zr in alternate (001) planes", "what_changes": "the atom, with its charge", "about": "These values are gathered from the members' own records, and the series may have further members that aren't given here. A pair of members is compared in the methods that have both. The methods disagree on it if two put it in opposite orders, each by more than any stated margin, and it's otherwise too close to tell if one is within that margin. Signs are counted likewise. A percentage is null where the mean size is within the margin. Agreement between methods doesn't show that they're right.", "quantities": [{"quantity": "the harmonic wavenumber of the highest local vibrational mode of the defect's light atoms and their neighbours, in cm⁻¹", "methods_and_checks": ["Plane-wave PAW DFT in VASP, by finite displacements, in cells of 64 to 224 sites. Each method relaxes the defect itself, on one fixed lattice. A mode counts as local only outside the host's phonon bands, so a defect with none may still vibrate faster than one whose mode lies in a gap between them. Another method's value is for the mode that is highest in r²SCAN, though it may not be that method's own highest. It's r²SCAN's value times their ratio, which may be from a smaller cell or fewer k-points. A small v is a vacancy. For modes of heavier atoms, r²SCAN passed a check against 45 measured lines in semiconductors, with none in an oxide. It found no mode for one. Its harmonic values of the rest were 2.0% off on average and 9% at worst, and its changes between defects in one host were 8% off, with the right sign in 269 of the 270 that were over 3%. HSE06 was about 2% off, and PBEsol and RPBE 3 to 4% too low."], "members": [{"member": "Mg_Hf(-1)", "note": "In r²SCAN no such mode was found."}, {"member": "Mg_Hf(-2)", "note": "In r²SCAN no such mode was found."}, {"member": "Al_Hf(-1)", "note": "In r²SCAN no such mode was found."}, {"member": "Si_Hf(-1)", "note": "In r²SCAN it lies 6% above the host's phonon bands. The light atom with the largest share is Si (20%), which is nearest to O at 1.67 Å and O at 1.69 Å.", "r²SCAN": 834.0, "HSE06": 845.0, "PBEsol": 777.0, "RPBE": 784.0}, {"member": "Si_Hf(0)", "note": "In r²SCAN it lies 25% above the host's phonon bands. The light atom with the largest share is Si (44%), which is nearest to O at 1.62 Å and O at 1.63 Å. Its form may be metastable in r²SCAN.", "r²SCAN": 981.0, "HSE06": 987.0, "PBEsol": 951.0, "RPBE": 968.0}], "agreement": {"margin": 10.0, "all methods": {"on_each_member's_sign": {"agree": 2, "disagree": 0}, "on_each_pair's_order": {"agree": 1, "disagree": 0}}, "HSE06 against r²SCAN": {"on_each_member's_sign": {"agree": 2, "disagree": 0}, "on_each_pair's_order": {"agree": 1, "disagree": 0}, "mean_difference": 8.5, "mean_absolute_difference_as_percent_of_the_mean_size": 0.9, "mean_absolute_difference_in_changes_between_members_as_percent_of_their_mean_size": 3.4}, "PBEsol against r²SCAN": {"on_each_member's_sign": {"agree": 2, "disagree": 0}, "on_each_pair's_order": {"agree": 1, "disagree": 0}, "mean_difference": -43.5, "mean_absolute_difference_as_percent_of_the_mean_size": 4.8, "mean_absolute_difference_in_changes_between_members_as_percent_of_their_mean_size": 18.4}, "RPBE against r²SCAN": {"on_each_member's_sign": {"agree": 2, "disagree": 0}, "on_each_pair's_order": {"agree": 1, "disagree": 0}, "mean_difference": -31.5, "mean_absolute_difference_as_percent_of_the_mean_size": 3.5, "mean_absolute_difference_in_changes_between_members_as_percent_of_their_mean_size": 25.2}}}]}